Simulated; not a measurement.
{"series": "Core-level shifts of the host's atoms around an interstitial guest next to an interstitial O in bixbyite Y₂O₃", "what_changes": "the guest and the charge, and with them at times the shape or the kind of site", "about": "These values are gathered from the members' own records, and the series may have further members that aren't given here. A pair of members is compared in the methods that have both. The methods disagree on it if two put it in opposite orders, each by more than any stated margin, and it's otherwise too close to tell if one is within that margin. Signs are counted likewise. A percentage is null where the mean size is within the margin. Agreement between methods doesn't show that they're right.", "quantities": [{"quantity": "the Y 3d shift of the defect's own Y, or else of the one whose bonds it changes most, or if our count of bonds finds none, of the one within 5.5 Å that has the largest initial-state shift, against its own site in the perfect crystal (or, if it's on none, the mean of the sites), in eV", "methods_and_checks": ["Each is a ΔSCF shift in VASP, with a whole core hole, on r²SCAN's structure in a cell of 160 sites, and is positive for a higher binding energy. A small v is a vacancy. This method missed its lab check: r²SCAN's shifts of hosts' atoms were a mean 56% off those measured for the same bonds at surfaces, at interfaces and in films, mostly too large at charged defects and too small at neutral ones, and its shifts of guests were 89% off. That of Si–H in silicon had the wrong sign, and no metal's line was checked."], "members": [{"member": "H_i–O_i(+1)", "note": "The Y is on or near a site of its own, 2.3 Å from the nearest part of the defect, and has 7 O at 2.23 to 2.37 Å and 1 H at 2.35 Å.", "r²SCAN": 0.48, "HSE06": 0.52, "PBEsol": 0.43}, {"member": "H_i–O_i(-1)", "note": "The Y is on or near a site of its own, 2.1 Å from the nearest part of the defect, and has 1 H at 2.12 Å and 7 O at 2.28 to 2.42 Å.", "r²SCAN": -0.21, "HSE06": -0.23, "PBEsol": -0.22}], "agreement": {"margin": 0.1, "all methods": {"on_each_member's_sign": {"agree": 2, "disagree": 0}, "on_each_pair's_order": {"agree": 1, "disagree": 0}}, "HSE06 against r²SCAN": {"on_each_member's_sign": {"agree": 2, "disagree": 0}, "on_each_pair's_order": {"agree": 1, "disagree": 0}, "mean_difference": 0.01, "mean_absolute_difference_as_percent_of_the_mean_size": 8.7, "mean_absolute_difference_in_changes_between_members_as_percent_of_their_mean_size": 8.7}, "PBEsol against r²SCAN": {"on_each_member's_sign": {"agree": 2, "disagree": 0}, "on_each_pair's_order": {"agree": 1, "disagree": 0}, "mean_difference": -0.03, "mean_absolute_difference_as_percent_of_the_mean_size": 8.7, "mean_absolute_difference_in_changes_between_members_as_percent_of_their_mean_size": 5.8}}}, {"quantity": "the O 1s shift of any O that is bonded to H, or else of the defect's own O, or else of the one whose bonds it changes most, or if our count of bonds finds none, of the one within 5.5 Å that has the largest initial-state shift, against its own site in the perfect crystal (or, if it's on none, the mean of the sites), in eV", "methods_and_checks": ["Each is a ΔSCF shift in VASP, with a whole core hole, on r²SCAN's structure in a cell of 160 sites, and is positive for a higher binding energy. A small v is a vacancy. This method missed its lab check: r²SCAN's shifts of hosts' atoms were a mean 56% off those measured for the same bonds at surfaces, at interfaces and in films, mostly too large at charged defects and too small at neutral ones, and its shifts of guests were 89% off. That of Si–H in silicon had the wrong sign, and no metal's line was checked."], "members": [{"member": "H_i–O_i(+1)", "note": "The O is on or near a site of its own, 1.0 Å from the nearest part of the defect, and has 1 H at 0.99 Å, 4 Y at 2.37 to 2.81 Å and 1 O at 2.72 Å.", "r²SCAN": 2.65, "HSE06": 2.7, "PBEsol": 2.42}, {"member": "H_i–O_i(-1)", "note": "The O is part of the defect itself, on no site of O's own or sharing one, and has 1 H at 1.01 Å, 4 Y at 2.30 to 2.43 Å and 6 O at 2.44 to 2.68 Å. Another O shifts the other way, by -0.47 eV in r²SCAN.", "r²SCAN": 0.58, "HSE06": 0.58, "PBEsol": 0.54}], "agreement": {"margin": 0.1, "all methods": {"on_each_member's_sign": {"agree": 2, "disagree": 0}, "on_each_pair's_order": {"agree": 1, "disagree": 0}}, "HSE06 against r²SCAN": {"on_each_member's_sign": {"agree": 2, "disagree": 0}, "on_each_pair's_order": {"agree": 1, "disagree": 0}, "mean_difference": 0.025, "mean_absolute_difference_as_percent_of_the_mean_size": 1.5, "mean_absolute_difference_in_changes_between_members_as_percent_of_their_mean_size": 2.4}, "PBEsol against r²SCAN": {"on_each_member's_sign": {"agree": 2, "disagree": 0}, "on_each_pair's_order": {"agree": 1, "disagree": 0}, "mean_difference": -0.135, "mean_absolute_difference_as_percent_of_the_mean_size": 8.4, "mean_absolute_difference_in_changes_between_members_as_percent_of_their_mean_size": 9.2}}}]}